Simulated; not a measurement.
{"formula": "Zr2Se3", "space_group": "Cc", "property": "Bader charges", "method": {"name": "r²SCAN, with Bader's analysis of the density", "program": "our DFT code", "known_error": "In our tests on over 100 crystals, our DFT code's and VASP's mean charges of an element differed by 0.01 e in the median, and by about 0.3 e at most, in perchlorates, where our DFT code's match a calculation with all the electrons."}, "notes": ["Sites are numbered by element in the order of the structure's list, and are given only where an element's atoms differ by 0.05 e or more.", "A Bader charge is not an oxidation state: in a salt it's usually smaller, and in an alloy it also counts how the atoms share the space.", "Our own script averages the atoms' charges, and gives any maximum of the density on a bond between two like atoms of a non-metal or metalloid to those atoms.", "Electrons between the atoms, as in an electride, count as an atom's unless the density has a maximum there."], "values": {"mean_charges_e": {"Zr": 1.8, "Se": -1.2}, "charges_of_unlike_sites_e": {"Se1": -1.17, "Se2": -1.21, "Se3": -1.18, "Se4": -1.22, "Se5": -1.17, "Se6": -1.23}, "mean_basin_volumes_Å3": {"Zr": 14.2, "Se": 29.5}}, "structure": {"cell": {"a": 11.299, "b": 6.522, "c": 13.244, "beta": 106.48}, "sites": [["Zr", "4a", 0, 0.0836, 0], ["Zr", "4a", 0.0909, 0.0844, 0.267], ["Zr", "4a", 0.1693, 0.4162, 0.5003], ["Zr", "4a", 0.3418, 0.0864, 0.0016], ["Se", "4a", 0.0483, 0.417, 0.1319], ["Se", "4a", 0.129, 0.2604, 0.8732], ["Se", "4a", 0.2126, 0.0825, 0.6276], ["Se", "4a", 0.2993, 0.2529, 0.3721], ["Se", "4a", 0.3795, 0.4162, 0.1322], ["Se", "4a", 0.4536, 0.2431, 0.8706]], "relaxed_in": "r²SCAN", "starting_structure": "a guess, made by putting other elements into another crystal's structure, and relaxing or resizing it with learned potentials"}, "ground_state": {"method": "r²SCAN", "program": "our DFT code", "energy_above_hull_meV_per_atom": 0, "magnetic_order": "none"}, "run_times": {"this_property": ["Our DFT code, r²SCAN single point with Bader charges (20 atoms, 200 k-points): 61 s on 16 vCPUs (AMD EPYC)."]}}